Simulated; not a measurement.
{"series": "Selective deposition: each precursor on a layer of Hacac [acetylacetone (enol)] on bare Cu(111)", "what_changes": "the precursor", "about": "These values are gathered from the members' own records, and the series may have further members that aren't given here. A pair of members is compared in the methods that have both. The methods disagree on it if two put it in opposite orders, each by more than any stated margin, and it's otherwise too close to tell if one is within that margin. Signs are counted likewise. A percentage is null where the mean size is within the margin. Agreement between methods doesn't show that they're right.", "quantities": [{"quantity": "the whole precursor's adsorption energy on the full layer, in eV", "methods_and_checks": ["Plane-wave PAW DFT on slabs in the DFT code. Learned potentials proposed the structures, r²SCAN+rVV10 converged them, and any other method is a single point on those. Energies have no zero-point terms. Each member has the fastest of its searched reactions, by transition-state theory at 250 °C and 10 Pa, so the sort can change along the series. A product can fall back until its by-product leaves, or until a further step uses it up, which is assumed to take a second. An H atom that splits off an arriving molecule on a metal is assumed not to return. The layer is one packing in a small periodic cell, on an ideal slab, and a missing molecule repeats in every cell. A real layer has a range of gaps, and boundaries and dirt, and can spread aside to make room. A co-reactant can also change it, as by hydrolysing a silane's remaining ligands. So these numbers don't say whether a real film grows. No barrier in a layer has been checked against a measurement. Forty cases on layers were searched again, from another seed and with twice the effort. In r²SCAN+rVV10, 76 bound states moved by 0.06 eV on average (5% of the binding), and three were lower by 0.2 to 0.9 eV. 126 reactions' tops moved by 0.15 eV (13% of their mean distance from the gas's level): 12 were lower by 0.2 to 1.3 eV, and 14 higher by 0.2 to 1.0. So the fastest rate at 250 °C moved over a hundredfold on 17 of 75 faces. Both searches share their potentials and their rules for sites, and can miss the same path. These are calculated steps on ideal slabs, and no forecast of whether or where a film grows, even where the methods agree. A rule that we built on such steps called 22 of 50 published cases of selective deposition rightly (44%), where always saying “no selectivity” gets 25."], "members": [{"member": "CoCp(CO)₂ [dicarbonyl(cyclopentadienyl)cobalt]", "r²SCAN+rVV10": -0.75, "rev-vdW-DF2": -0.32, "optB88-vdW": -0.5}, {"member": "CoCp₂ [bis(cyclopentadienyl)cobalt]", "r²SCAN+rVV10": -0.72, "rev-vdW-DF2": -0.66, "optB88-vdW": -0.91}, {"member": "Hf(NMe₂)₄ [tetrakis(dimethylamido)hafnium]", "rev-vdW-DF2": -1.16, "optB88-vdW": -1.6}, {"member": "Hf(NO₃)₄ [tetrakis(nitrato)hafnium]", "r²SCAN+rVV10": -1.87, "optB88-vdW": -1.61}, {"member": "Hf(OiPr)₄ [tetraisopropoxohafnium]", "r²SCAN+rVV10": -0.99, "rev-vdW-DF2": -0.74, "optB88-vdW": -1.25}, {"member": "Hf(OtBu)₄ [tetrakis(tert-butoxo)hafnium]", "r²SCAN+rVV10": -0.76, "rev-vdW-DF2": -0.52, "optB88-vdW": -1.08}, {"member": "HfCl₄ [hafnium tetrachloride]", "r²SCAN+rVV10": -2.15, "rev-vdW-DF2": -1.73, "optB88-vdW": -1.86}, {"member": "HfCp(NMe₂)₃ [(cyclopentadienyl)tris(dimethylamido)hafnium]", "r²SCAN+rVV10": -0.71, "rev-vdW-DF2": -0.62, "optB88-vdW": -1.02}, {"member": "HfCpCl₃ [trichloro(cyclopentadienyl)hafnium]", "note": "It binds more strongly beyond a barrier to its entry.", "r²SCAN+rVV10": -0.93, "rev-vdW-DF2": -0.56, "optB88-vdW": -0.81}, {"member": "HfI₄ [hafnium tetraiodide]", "note": "It binds more strongly beyond a barrier to its entry.", "r²SCAN+rVV10": -0.51, "rev-vdW-DF2": -0.43, "optB88-vdW": -0.64}, {"member": "MoCl₅ [molybdenum pentachloride]", "r²SCAN+rVV10": -4.28, "rev-vdW-DF2": -2.92, "optB88-vdW": -3.1}, {"member": "MoO₂Cl₂ [dichlorodioxomolybdenum]", "note": "It's held by a transfer of charge, with no bond, and so this depends on its coverage.", "r²SCAN+rVV10": -0.73, "rev-vdW-DF2": -0.56, "optB88-vdW": -0.72}, {"member": "Ru(EtCp)(dmpd) [(2,4-dimethylpentadienyl)(ethylcyclopentadienyl)ruthenium]", "r²SCAN+rVV10": -0.72, "rev-vdW-DF2": -0.56, "optB88-vdW": -0.81}, {"member": "Ru(tmm)(CO)₃ [tricarbonyl(trimethylenemethane)ruthenium]", "note": "It binds more strongly beyond a barrier to its entry.", "r²SCAN+rVV10": -0.4, "rev-vdW-DF2": -0.31, "optB88-vdW": -0.5}, {"member": "RuCp₂ [bis(cyclopentadienyl)ruthenium]", "r²SCAN+rVV10": -0.59, "rev-vdW-DF2": -0.37, "optB88-vdW": -0.66}, {"member": "RuO₄ [ruthenium tetroxide]", "r²SCAN+rVV10": -4.05, "rev-vdW-DF2": -2.95, "optB88-vdW": -3.15}, {"member": "Ta(NMe₂)₅ [pentakis(dimethylamido)tantalum]", "r²SCAN+rVV10": -0.68, "rev-vdW-DF2": -0.57, "optB88-vdW": -0.88}, {"member": "Zr(NMe₂)₄ [tetrakis(dimethylamido)zirconium]", "r²SCAN+rVV10": -0.7, "rev-vdW-DF2": -0.61, "optB88-vdW": -0.9}]}, {"quantity": "the energy of the fastest reaction's top on the full layer, from the reactants, in eV"}, {"quantity": "the whole precursor's adsorption energy on the layer with one molecule missing, in eV", "methods_and_checks": ["Plane-wave PAW DFT on slabs in the DFT code. Learned potentials proposed the structures, r²SCAN+rVV10 converged them, and any other method is a single point on those. Energies have no zero-point terms. Each member has the fastest of its searched reactions, by transition-state theory at 250 °C and 10 Pa, so the sort can change along the series. A product can fall back until its by-product leaves, or until a further step uses it up, which is assumed to take a second. An H atom that splits off an arriving molecule on a metal is assumed not to return. The layer is one packing in a small periodic cell, on an ideal slab, and a missing molecule repeats in every cell. A real layer has a range of gaps, and boundaries and dirt, and can spread aside to make room. A co-reactant can also change it, as by hydrolysing a silane's remaining ligands. So these numbers don't say whether a real film grows. No barrier in a layer has been checked against a measurement. Forty cases on layers were searched again, from another seed and with twice the effort. In r²SCAN+rVV10, 76 bound states moved by 0.06 eV on average (5% of the binding), and three were lower by 0.2 to 0.9 eV. 126 reactions' tops moved by 0.15 eV (13% of their mean distance from the gas's level): 12 were lower by 0.2 to 1.3 eV, and 14 higher by 0.2 to 1.0. So the fastest rate at 250 °C moved over a hundredfold on 17 of 75 faces. Both searches share their potentials and their rules for sites, and can miss the same path. These are calculated steps on ideal slabs, and no forecast of whether or where a film grows, even where the methods agree. A rule that we built on such steps called 22 of 50 published cases of selective deposition rightly (44%), where always saying “no selectivity” gets 25."], "members": [{"member": "CoCp(CO)₂ [dicarbonyl(cyclopentadienyl)cobalt]", "r²SCAN+rVV10": -1.25, "rev-vdW-DF2": -0.87, "optB88-vdW": -1.02}, {"member": "CoCp₂ [bis(cyclopentadienyl)cobalt]", "r²SCAN+rVV10": -1.06, "optB88-vdW": -1.25}, {"member": "Hf(NMe₂)₄ [tetrakis(dimethylamido)hafnium]", "r²SCAN+rVV10": -1.26, "rev-vdW-DF2": -0.79, "optB88-vdW": -1.21}, {"member": "Hf(NO₃)₄ [tetrakis(nitrato)hafnium]", "r²SCAN+rVV10": -2.08, "rev-vdW-DF2": -1.39, "optB88-vdW": -1.82}, {"member": "Hf(OiPr)₄ [tetraisopropoxohafnium]", "r²SCAN+rVV10": -1.09, "rev-vdW-DF2": -0.65, "optB88-vdW": -1.18}, {"member": "Hf(OtBu)₄ [tetrakis(tert-butoxo)hafnium]", "r²SCAN+rVV10": -1.06, "rev-vdW-DF2": -0.89, "optB88-vdW": -1.35}, {"member": "HfCl₄ [hafnium tetrachloride]", "r²SCAN+rVV10": -2.3, "rev-vdW-DF2": -1.89, "optB88-vdW": -2.0}, {"member": "HfCp(NMe₂)₃ [(cyclopentadienyl)tris(dimethylamido)hafnium]", "r²SCAN+rVV10": -1.14, "rev-vdW-DF2": -0.93, "optB88-vdW": -1.31}, {"member": "HfCpCl₃ [trichloro(cyclopentadienyl)hafnium]", "r²SCAN+rVV10": -1.12, "rev-vdW-DF2": -0.67, "optB88-vdW": -0.87}, {"member": "HfI₄ [hafnium tetraiodide]", "r²SCAN+rVV10": -3.62, "rev-vdW-DF2": -3.08, "optB88-vdW": -3.15}, {"member": "MoCl₅ [molybdenum pentachloride]", "r²SCAN+rVV10": -4.31, "rev-vdW-DF2": -3.03, "optB88-vdW": -3.2}, {"member": "MoO₂Cl₂ [dichlorodioxomolybdenum]", "r²SCAN+rVV10": -1.96, "rev-vdW-DF2": -1.35, "optB88-vdW": -1.5}, {"member": "Ru(EtCp)(dmpd) [(2,4-dimethylpentadienyl)(ethylcyclopentadienyl)ruthenium]", "r²SCAN+rVV10": -1.15, "rev-vdW-DF2": -0.93, "optB88-vdW": -1.31}, {"member": "Ru(tmm)(CO)₃ [tricarbonyl(trimethylenemethane)ruthenium]", "r²SCAN+rVV10": -1.08, "rev-vdW-DF2": -0.47, "optB88-vdW": -0.58}, {"member": "RuCp₂ [bis(cyclopentadienyl)ruthenium]", "r²SCAN+rVV10": -1.02, "rev-vdW-DF2": -0.84, "optB88-vdW": -1.12}, {"member": "RuO₄ [ruthenium tetroxide]", "r²SCAN+rVV10": -4.04, "rev-vdW-DF2": -2.96, "optB88-vdW": -3.13}, {"member": "Ta(NMe₂)₅ [pentakis(dimethylamido)tantalum]", "r²SCAN+rVV10": -1.05, "rev-vdW-DF2": -0.81, "optB88-vdW": -1.2}, {"member": "Zr(NMe₂)₄ [tetrakis(dimethylamido)zirconium]", "r²SCAN+rVV10": -1.2, "rev-vdW-DF2": -0.57, "optB88-vdW": -0.96}]}, {"quantity": "the energy of the fastest reaction's top on the layer with one molecule missing, from the reactants, in eV"}]}